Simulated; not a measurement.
{"property": "nucleation of a metal on a surface: a small cluster, flat against heaped", "metal": "Ru", "atoms": 5, "substrate": "monolayer 1T-PtSe₂", "series": ["Ru clusters on monolayer 1T-PtSe₂, by the number of atoms", "Clusters of 5 atoms on monolayer 1T-PtSe₂, by the metal", "Clusters of 5 Ru atoms, by the substrate"], "slab": "It's one free-standing layer. Its cell has 48 atoms.", "method": "Plane-wave PAW DFT, with a dipole correction, a 2×2 k-mesh and 0.03 eV of Gaussian smearing, from which the energies are extrapolated to none. r²SCAN+rVV10 (cutoff 570 eV) chose the structures. PBEsol (420 eV) and rev-vdW-DF2 (420 eV) relaxed those again wherever they give a value, with no wider search. Each of these has its own lattice constant. In the DFT code each final energy had a search for lower electronic states with collinear spins, which doesn't try every magnetic order. There is no spin–orbit, zero-point or thermal term, and no vibrations were calculated. The free atom is in each method's lowest state, which needn't be the real atom's.", "search": "The learned potentials PET-MAD-S v1.6.0 and PET-OMat-S v1.0.0 (with D3) and a third one relaxed 530 random, grown and altered starts, and any that split or came within 4.3 Å of its periodic image was dropped. r²SCAN+rVV10 at 450 eV on a 1×1 k-mesh shifted off Γ began to relax 23 of their low structures, and went on with 9, of which 3 had the full settings. A potential also chose some of the relaxations' steps, but every structure here ends on DFT's own forces (at most 0.06 eV/Å, or 0.08 in the other relaxed methods).", "definitions": "A cluster is heaped if an atom sits on top of others, or stands over 1.2 Å above one and clearly further from the slab, so an upright one counts. Any other is called flat, and can be tilted, puckered or even three-dimensional. Either may be a saddle. One under which a bond of the slab has parted counts apart, as reacted. Reactions, alloying and defects weren't searched for. But for their difference, the energies are of the lower of flat and heaped, and a positive binding is a gain.", "known_errors": "This method missed our own marks against measurements. In r²SCAN+rVV10, dimers' binding on metals had a median error of 47% (0.09 eV; always guessing the measured median gives 34%), too strong in 6 of 14, with the right sign in 10 of 11 changes over 0.1 eV. Lone atoms' binding, nearly all on metals, had a median error of 26% (0.53 eV; always guessing the measured median gives 15%), too strong in 21 of 26, with the right sign in 48 of 62 changes over 0.1 eV. Whether the flat cluster of six is the lower gave the observed wetting in 50 of 59 pairs, and wrongly said 'wets' in 9 and 'does not wet' in 0, while guessing that metals alone are wetted gets 50. No nitride, silica or passivated face was among these. A search of twice the effort from another seed, on 25 random pairs of this sort, ended over 0.1 eV lower for 8 of 129 structures and as much higher for 1 (by at most 1.2 eV, or 11% of that one's binding against free atoms). It found 6 forms that the first hadn't, and missed 3. With a denser mesh (and a metal one layer thicker) or a wider sheet, the binding per atom of 12 clusters of four against free atoms moved by at most 0.09 eV (2%). Heaped less flat moved by at most 0.11 eV (10% of its mean size), but for one case whose new search missed the lowest heap, by 2.0 eV.", "doubts": ["Some of these results are doubtful; see the notes after them."], "note": "Its flat form's atoms differ in height by 1.5 Å, so that form isn't a level layer.", "energies_eV": {"heaped less flat, for the whole cluster (positive if flat is lower)": {"r²SCAN+rVV10": -0.78, "PBEsol": -0.84, "rev-vdW-DF2": -0.67}, "binding per atom, against lone adatoms": {"r²SCAN+rVV10": 0.94, "PBEsol": 1.06, "rev-vdW-DF2": 1.0}, "binding of the last atom, against a lone adatom": {"r²SCAN+rVV10": 1.53, "PBEsol": 1.36, "rev-vdW-DF2": 1.46}, "energy per atom over the bulk metal": {"r²SCAN+rVV10": 2.7, "PBEsol": 2.74, "rev-vdW-DF2": 2.66}, "binding per atom, against free atoms": {"r²SCAN+rVV10": 3.97, "PBEsol": 5.03, "rev-vdW-DF2": 4.5}, "binding against two clusters, of 3 and 2 atoms": {"r²SCAN+rVV10": 3.02}}, "agreement_on_the_sign": {"heaped less flat, for the whole cluster (positive if flat is lower)": "all 3 methods agree", "binding per atom, against lone adatoms": "all 3 methods agree"}, "reacted_over_the_lowest_intact_in_r²SCAN+rVV10_eV": -3.74, "structures_in_r²SCAN+rVV10": {"surface_cell_ang": [[14.74, 0.0], [7.37, 12.76]], "flat": {"shape": "three-dimensional", "raised_atoms": 0, "distances_between_neighbours_ang": [2.29, 2.32, 2.33, 2.33, 2.35, 3.25], "each_atom's_nearest_in_the_slab_ang": ["Se 2.91", "Se 2.33", "Se 2.52, Se 2.58", "Se 2.32, Se 2.39, Se 2.63", "Se 2.71, Se 2.73, Se 3.01"], "heights_over_the_clean_slab's_highest_atom_but_H_ang": [2.57, 2.09, 2.05, 1.03, 1.81], "largest_move_of_a_slab_atom_but_H_ang": 0.56, "bader_charge_e": 0.79, "atoms'_Hirshfeld_moments_muB": [-1.4, 0.4, -0.6, -0.1, 1.4], "moment_of_the_cell_muB": 0.0, "highest_filled_and_lowest_empty_level_on_the_mesh_from_the_vacuum_eV": [-4.57, -4.39], "binding_within_the_cluster_lifted_off_and_frozen_eV": 12.95, "binding_of_that_frozen_cluster_to_the_slab_eV": 6.13, "distance_to_its_periodic_image_ang": 10.0, "atoms_from_its_middle_ang": ["Ru -0.59 0.72 0.66", "Ru 1.71 0.59 0.19", "Ru -0.77 -1.53 0.14", "Ru -1.89 1.90 -0.88", "Ru 1.54 -1.68 -0.10"], "nearest_slab_atoms_ang": ["Se -2.18 -0.30 -1.55", "Se 1.46 0.19 -2.10", "Se -0.40 3.32 -2.09", "Se -0.43 -3.07 -1.90", "Se -3.91 3.25 -1.88", "Se 3.20 -2.97 -1.81", "Pt -2.21 2.40 -3.52"]}, "heaped": {"shape": "three-dimensional", "raised_atoms": 1, "distances_between_neighbours_ang": [2.26, 2.41, 2.48, 2.54, 2.54, 2.54, 2.55, 2.95], "each_atom's_nearest_in_the_slab_ang": ["Se 2.47", "Se 2.49", "Se 3.63", "Se 2.31, Se 2.59, Se 2.59", "Se 2.32, Se 2.43, Se 2.55"], "heights_over_the_clean_slab's_highest_atom_but_H_ang": [1.89, 1.9, 2.9, 1.02, 0.86], "largest_move_of_a_slab_atom_but_H_ang": 0.72, "bader_charge_e": 0.79, "atoms'_Hirshfeld_moments_muB": [1.1, 1.1, 1.7, 0.4, 0.0], "moment_of_the_cell_muB": 4.0, "highest_filled_and_lowest_empty_level_on_the_mesh_from_the_vacuum_eV": [-4.51, -4.41], "binding_within_the_cluster_lifted_off_and_frozen_eV": 13.43, "binding_of_that_frozen_cluster_to_the_slab_eV": 6.43, "distance_to_its_periodic_image_ang": 11.5, "atoms_from_its_middle_ang": ["Ru 0.60 -1.61 0.18", "Ru 1.74 0.34 0.18", "Ru -0.59 0.32 1.19", "Ru -0.17 1.78 -0.69", "Ru -1.58 -0.82 -0.86"], "nearest_slab_atoms_ang": ["Se -0.24 0.25 -2.42", "Se -1.98 -3.17 -1.32", "Se 1.58 -2.83 -1.74", "Se 3.33 0.25 -1.74", "Se -3.69 0.19 -1.88", "Se 1.56 3.37 -1.76", "Se -1.91 3.35 -1.81", "Pt -2.10 -0.69 -3.60", "Pt -0.18 2.52 -3.46"]}, "reacted": {"shape": "three-dimensional", "distances_between_neighbours_ang": [2.26, 2.4, 2.49, 2.55, 2.7, 2.89], "each_atom's_nearest_in_the_slab_ang": ["Se 2.36, Se 2.42, Pt 2.60", "Se 2.48, Pt 2.62, Pt 2.65, Pt 2.73", "Se 2.41, Se 2.45, Se 2.46", "Se 2.37, Se 2.39, Se 2.53, Pt 2.73", "Se 2.43, Pt 2.55, Pt 2.59, Pt 2.61"], "heights_over_the_clean_slab's_highest_atom_but_H_ang": [0.95, -0.39, 0.92, 0.84, 0.14], "slab_bonds_parted": {"Pt–Se": 7}, "largest_move_of_a_slab_atom_but_H_ang": 2.46, "bader_charge_e": 1.74, "atoms'_Hirshfeld_moments_muB": [0.9, 0.0, 0.8, -0.2, -1.8], "moment_of_the_cell_muB": 0.0, "highest_filled_and_lowest_empty_level_on_the_mesh_from_the_vacuum_eV": [-5.15, -4.97], "distance_to_its_periodic_image_ang": 9.0, "atoms_from_its_middle_ang": ["Ru 0.49 1.32 0.46", "Ru 0.73 -0.83 -0.88", "Ru -1.25 -0.45 0.43", "Ru 1.95 -2.29 0.35", "Ru -1.91 2.25 -0.35"], "nearest_slab_atoms_ang": ["Se 2.50 2.40 -0.16", "Se 0.03 -2.04 1.72", "Se 2.23 -4.58 -0.29", "Se -1.44 1.49 1.91", "Se -3.38 -1.04 -0.65", "Se 1.86 0.16 -2.86", "Se 4.03 -1.24 -0.62", "Pt -0.24 1.34 -2.04", "Pt -3.46 1.03 -2.03", "Pt -1.48 4.26 -1.96", "Pt 2.41 -2.22 -2.34", "Pt -1.44 -2.09 -1.96", "Se -3.31 5.15 -0.50", "Se -5.21 2.07 -0.60", "Se -3.34 3.19 -3.25", "Se 0.38 -3.24 -3.26"]}}, "lone_adatom": {"binding_against_the_free_atom_eV": {"r²SCAN+rVV10": 3.03, "PBEsol": 3.97, "rev-vdW-DF2": 3.5}, "in_r²SCAN+rVV10": {"each_atom's_nearest_in_the_slab_ang": ["Se 2.33, Se 2.48, Se 2.48, Pt 2.62"], "heights_over_the_clean_slab's_highest_atom_but_H_ang": [1.05], "largest_move_of_a_slab_atom_but_H_ang": 0.53, "bader_charge_e": 0.35, "atoms'_Hirshfeld_moments_muB": [1.5], "moment_of_the_cell_muB": 2.0, "highest_filled_and_lowest_empty_level_on_the_mesh_from_the_vacuum_eV": [-5.03, -4.59]}}, "free_atom's_unpaired_electrons": {"r²SCAN+rVV10": 4.0, "PBEsol": 4.0, "rev-vdW-DF2": 4.0, "HSE06+D3(BJ)": 4.0}, "bulk_metal_cohesive_energy_eV": {"r²SCAN+rVV10": 6.67, "PBEsol": 7.77, "rev-vdW-DF2": 7.16}, "clean_slab_in_r²SCAN+rVV10": {"band_edges_from_the_vacuum_on_a_3x3_mesh_through_Gamma_eV": [-5.95, -4.36]}, "other_runs": "Those of the lone adatom, the clean slab and the other references are in this pair's record of two atoms, and each smaller cluster's in its own.", "notes_on_the_results": {"doubts": ["With 2, 3, 4 and 5 Ru a reacted structure lies lower in r²SCAN+rVV10, so the intact ones that the energies use are only metastable."]}, "run_times": ["relaxations with a learned potential, and not DFT, 5 runs (53 atoms): 1 to 24 s each on one shared H100.", "search for a cluster's structures on the learned potential PET-MAD-S v1.6.0 (53 atoms): 202 s on 8 vCPUs (Intel Xeon).", "search for a cluster's structures on the learned potential PET-OMat-S v1.0.0 (53 atoms): 350 s on 8 vCPUs (AMD EPYC).", "r²SCAN+rVV10 points of a first look at a cluster, in the DFT code, 9 runs (53 atoms): 320 to 1,242 s each on 8 vCPUs (AMD EPYC, AMD EPYC 9755, Intel Xeon).", "r²SCAN+rVV10 points of a first look at a cluster (first steps chosen on PET-MAD-S v1.6.0, corrected to them), in the DFT code, 7 runs (53 atoms): 480 to 1,993 s each on 8 vCPUs (AMD EPYC, AMD EPYC 9755, Intel Xeon).", "r²SCAN+rVV10 points of a first look at a cluster (first steps chosen on PET-OMat-S v1.0.0, corrected to them), in the DFT code, 7 runs (53 atoms): 400 to 1,965 s each on 8 vCPUs (AMD EPYC, AMD EPYC 9755, Intel Xeon).", "r²SCAN+rVV10 points that relax a cluster, in the DFT code, 4 runs (53 atoms): 196 to 583 s each on 8 vCPUs (AMD EPYC, AMD EPYC 9755, Intel Xeon).", "r²SCAN+rVV10 points that relax a cluster (first steps chosen on PET-MAD-S v1.6.0, corrected to them), in the DFT code, 3 runs (53 atoms): 130 to 355 s each on 8 vCPUs (AMD EPYC 9755).", "r²SCAN+rVV10 points that relax a cluster (first steps chosen on PET-OMat-S v1.0.0, corrected to them), in the DFT code, 2 runs (53 atoms): 78 to 548 s each on 8 vCPUs (AMD EPYC, AMD EPYC 9755).", "r²SCAN+rVV10 points that relax a cluster, with the search for lower states, in the DFT code, 2 runs (53 atoms): 1,535 to 1,970 s each on 16 vCPUs (Intel Xeon 6975P-C).", "r²SCAN+rVV10 points that relax a cluster, with the search for lower states (first steps chosen on PET-OMat-S v1.0.0, corrected to them), in the DFT code (53 atoms): 1,467 s on 16 vCPUs (AMD EPYC).", "PBEsol points that relax a cluster, with the search for lower states, in the DFT code, 2 runs (53 atoms): 382 to 414 s each on 16 vCPUs (AMD EPYC).", "rev-vdW-DF2 points that relax a cluster, with the search for lower states, in the DFT code, 2 runs (53 atoms): 1,039 to 1,287 s each on 16 vCPUs (Intel Xeon).", "r²SCAN+rVV10 single points of a cluster lifted off its slab, with the search for lower states, in the DFT code, 2 runs (5 atoms): 533 to 1,744 s each on 8 vCPUs (AMD EPYC, Intel Xeon)."]}